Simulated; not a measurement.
{"material": "Cmcm LaRh(001) on Pnma MoO₃(100)", "family": "metals on semiconductors and insulators", "design": {"substrate": "MoO3", "film": "LaRh", "fit": 1}, "method": "One abrupt interface between two stoichiometric slabs in vacuum, at 0 K, with the film strained to the substrate. Indices are on the axes of each space group's standard setting. Each crystal was relaxed beforehand in r²SCAN+rVV10 in VASP. The learned potential PET-MAD ranked its faces and endings, and with D3 chose the arrangement, and but for magnetic metals and some other magnets set the film's thinning and inner displacements and each slab's far face, which DFT holds as they are. r²SCAN+rVV10 in our DFT code (PAW, 480 eV, dipole correction) relaxed up to 6 Å on each side of the interface, and the same atoms of each slab alone, for up to three pairs of endings. The values are those of the pair with the highest work of separation less the cost of its two cuts, which is the potential's less what the bare slabs gain in DFT. Band edges are those of the unstrained bulk crystals in HSE06, plus any spin–orbit shift from r²SCAN in VASP, lined up by the atoms' potentials in each slab's middle, and followed to the interface along any field there.", "check_against_measurements": {"summary": "The barriers were compared with published measurements on 249 pairs, whatever face was measured and with a pair's two barriers related by its measured gap, and were 0.45 eV off for electrons and 0.53 for holes (root mean square), with the largest misses on wide gaps. Their differences between two substrates under one metal beat predicting none, though for electrons only narrowly without the gaps of over 5 eV, but those between two metals on one substrate didn't: they were 0.44 eV off against 0.38, though 70% of those measured at 0.2 eV or more had the right sign. The works were compared with those of 62 pairs, mostly from liquid drops on ceramics or glass and then raised by 28% (the median by which the solid metals' calculated surface energies exceed their liquids' measured surface tensions), and were 0.76 J/m² too high on average, most of all on nitrides, SiC and diamond, and their differences were worse than predicting none (1.04 against 0.54 J/m²). The dipole is unchecked. Where two metals' barriers were calculated to differ by 0.65 eV or more, the measured difference was typically a third of that, so a ranking of metals is the calculation's, and may not hold in real contacts. The 25 electron barriers that were calculated at 0.6 eV or less, with 1.5 eV or more for holes, were 0.5 eV too low on average. About a fifth of the library was added after this comparison: most of its magnets, ordered alloys and semimetals, every crystal of over 24 atoms, and those with Pr, Nd or a noble gas. Eleven electron barriers with those metals, seven of them Cr's, were then 0.77 eV off, or 0.43 without Cr on BN, which was 2.2 eV too low. Three more were stopped unfinished.", "properties": {"electron barrier": {"bar": "missed, with an error in a change of substrate of 0.63 eV, against a bar of 0.40 and 1.31 for predicting no change", "least_change_taken_as_resolved": "0.65 eV"}, "hole barrier": {"bar": "missed, with an error in a change of substrate of 0.80 eV, against a bar of 0.40 and 1.71 for predicting no change", "least_change_taken_as_resolved": "0.8 eV"}}, "failed": {"a barrier's change between two metals on one substrate": "an error of 0.44 eV, against a bar of 0.40 and 0.38 for predicting no change", "work of separation": "an error in a change of 1.04 J/m², against a bar of 0.45 and 0.54 for predicting no change"}}, "known_limit": "Against measurements of liquid metals on crystals with a gap, this method's works of separation did worse than predicting no change. They are those of ideal, clean faces, and can be many times the measured ones, above all on diamond, SiC and nitrides.", "warnings": ["Nothing tests how far the two crystals would react in time, or whether this interface could be grown. Other faces, endings or oxygen contents can give very different values."], "caution": "Some of these results are doubtful; see the notes after them.", "substrate": {"formula": "MoO3", "space_group": "Pnma", "lattice_lengths_A": [13.616, 3.687, 3.901], "face": "(100)", "cells_in_the_ending": 1, "outer_planes_before_relaxing": "O, MoO at 1.8 Å, O at 2.2 Å", "on_the_relaxed_bare_face": "each element's outermost atom lies at a depth of 0.0 Å for O and 1.7 Å for Mo", "hse06_gap_eV": 3.2, "r2scan_rvv10_gap_without_spin_orbit_coupling_eV": 2.25, "spin_orbit_coupling_included": true, "bare_ionisation_energy_eV": 9.57, "bare_electron_affinity_eV": 6.37}, "film": {"formula": "LaRh", "space_group": "Cmcm", "lattice_lengths_A": [3.966, 11.513, 4.098], "face": "(001)", "cells_in_the_ending": 1, "outer_planes_before_relaxing": "LaRh, LaRh at 2.0 Å", "on_the_relaxed_bare_face": "each element's outermost atom lies at a depth of 0.0 Å for La and 0.9 Å for Rh", "note": "The lattice lengths are the unstrained crystal's, and the bare levels the strained film's.", "bare_work_function_eV": 2.51}, "fit": "2 cells of LaRh(001) on 3 of MoO₃(100), with [100] along [001], in 43.2 Å² and 96 atoms; the film is strained by −1.6% and −3.9% in the plane and +5.5% along its normal", "values": {"electron_barrier_eV": 0.17, "hole_barrier_eV": 3.03, "work_of_separation_J_per_m2": 3.12, "shortest_distance_across_A": 2.01, "interface_dipole_eV": -4.03}, "standard_errors": {"electron_barrier_eV": 0.2, "hole_barrier_eV": 0.2, "interface_dipole_eV": 0.2}, "definitions": {"electron_barrier_eV": "The substrate's conduction edge less the Fermi level.", "hole_barrier_eV": "The Fermi level less the substrate's valence edge.", "work_of_separation_J_per_m2": "The energy to part the interface into two relaxed slabs, with the film still strained.", "shortest_distance_across_A": "The shortest distance between an atom of the substrate and one of the film.", "interface_dipole_eV": "How far joining raises the film's levels against the substrate's, from where a common vacuum level puts them.", "standard_errors": "Rough allowances for tied endings, a field in a slab, charge in r²SCAN's bands or a semimetal's gap on the k-mesh. They aren't statistical, and leave out the method's own error."}, "search": ["the learned potential PET-MAD, with D3's dispersion, relaxed 32 placings, and has a work of separation of 3.24 J/m² for this one", "MoO₃ ends, before relaxing and in one cell of its face, in O, MoO at 1.8 Å, O at 2.2 Å", "LaRh ends, before relaxing and in one cell of its face, in LaRh, LaRh at 2.0 Å"], "other_endings": [], "bonding": "shortest distance across 2.01 Å (Rh–O, the film's atom first); contacts within 1.17 times their covalent radii and 0.7 Å of both atoms' shortest: Rh–O 4.6 per nm² at 2.01–2.15 Å, La–O 39.4 per nm² at 2.37–2.81 Å", "structure": {"cell_A": [[0.0, 3.901, 0.0], [-11.061, 0.0, 0.0], [0.0, 0.0, 44.8]], "symbols": "O Mo O O O O Mo O O Mo O O O O Mo O O Mo O O O O Mo O O Mo O O O O Mo O O Mo O O O O Mo O O Mo O O O O Mo O O Mo O O O O Mo O O Mo O O O O Mo O O Mo O O O O Mo O La Rh La Rh La Rh La Rh La Rh La Rh La Rh La Rh La Rh La Rh La Rh La Rh", "substrate_atoms": 72, "positions_from_the_learned_potential_A": [[-6.45, 0.11, 6.58], [-6.45, 0.28, 8.24], [-6.46, 2.02, 8.45], [-4.61, 3.89, 8.78], [-6.46, 0.0, 10.61], [-4.61, 1.88, 10.91], [-4.61, 3.61, 11.14], [-4.61, 3.77, 12.81], [-6.45, 1.82, 13.4], [-6.45, 1.65, 15.07], [-6.45, 3.82, 15.29], [-4.61, 1.95, 15.6], [-6.45, 1.95, 17.42], [-4.61, 0.08, 17.73], [-4.61, 2.25, 17.95], [-4.61, 2.08, 19.61], [-6.45, 0.13, 20.21], [-6.47, 0.27, 21.85], [-6.49, 2.04, 22.15], [-4.63, 0.08, 22.52], [-6.44, 0.03, 24.59], [-4.59, 1.95, 24.78], [-4.55, 0.0, 24.7], [-4.76, 0.01, 26.6], [-2.77, 0.11, 6.58], [-2.77, 0.28, 8.24], [-2.77, 2.02, 8.45], [-0.93, 3.89, 8.78], [-2.77, 0.0, 10.61], [-0.93, 1.88, 10.91], [-0.92, 3.61, 11.14], [-0.92, 3.77, 12.81], [-2.77, 1.82, 13.4], [-2.77, 1.65, 15.07], [-2.77, 3.82, 15.29], [-0.92, 1.95, 15.6], [-2.77, 1.95, 17.42], [-0.92, 0.08, 17.73], [-0.92, 2.25, 17.95], [-0.92, 2.08, 19.61], [-2.77, 0.13, 20.21], [-2.75, 0.3, 21.87], [-2.74, 2.06, 22.1], [-0.89, 0.06, 22.6], [-2.77, 3.88, 24.15], [-1.0, 1.92, 24.95], [-1.03, 3.86, 24.87], [-0.83, 3.87, 26.86], [-10.14, 0.11, 6.58], [-10.14, 0.28, 8.24], [-10.14, 2.02, 8.45], [-8.3, 3.89, 8.78], [-10.14, 0.0, 10.61], [-8.3, 1.88, 10.91], [-8.3, 3.61, 11.14], [-8.3, 3.77, 12.81], [-10.14, 1.82, 13.4], [-10.14, 1.65, 15.07], [-10.14, 3.82, 15.29], [-8.3, 1.95, 15.6], [-10.14, 1.95, 17.42], [-8.3, 0.08, 17.73], [-8.3, 2.25, 17.95], [-8.3, 2.08, 19.61], [-10.14, 0.13, 20.21], [-10.17, 0.27, 21.86], [-10.15, 2.05, 22.13], [-8.34, 0.05, 22.58], [-10.23, 3.88, 24.78], [-8.36, 1.98, 24.79], [-8.35, 0.01, 24.65], [-8.16, 0.08, 26.71], [-7.62, 1.03, 38.22], [-4.19, 0.73, 38.06], [-4.93, 2.92, 36.09], [-7.82, 3.05, 36.08], [-7.39, 1.12, 33.97], [-4.36, 1.07, 33.96], [-4.74, 3.33, 31.92], [-8.12, 3.03, 31.72], [-7.24, 1.31, 29.9], [-4.12, 1.68, 30.02], [-6.38, 1.97, 26.46], [-8.76, 3.41, 28.71], [-2.09, 2.98, 38.22], [-9.72, 2.68, 38.06], [-10.46, 0.97, 36.09], [-2.29, 1.1, 36.08], [-1.86, 3.07, 33.97], [-9.89, 3.02, 33.96], [-10.51, 0.67, 31.89], [-2.04, 1.73, 31.67], [-1.79, 3.77, 29.06], [-10.78, 2.21, 29.9], [-10.24, 1.82, 26.71], [-4.73, 3.64, 28.59]], "relaxed_positions_A": [[-6.45, 0.11, 6.58], [-6.45, 0.28, 8.24], [-6.46, 2.02, 8.45], [-4.61, 3.89, 8.78], [-6.46, 0.0, 10.61], [-4.61, 1.88, 10.91], [-4.61, 3.61, 11.14], [-4.61, 3.77, 12.81], [-6.45, 1.82, 13.4], [-6.45, 1.65, 15.07], [-6.45, 3.82, 15.29], [-4.61, 1.95, 15.6], [-6.45, 1.95, 17.42], [-4.61, 0.08, 17.73], [-4.61, 2.25, 17.95], [-4.61, 2.08, 19.61], [-6.45, 0.13, 20.21], [-6.44, 0.12, 21.86], [-6.46, 2.09, 22.14], [-4.62, 0.14, 22.57], [-6.43, 0.13, 24.56], [-4.55, 2.09, 24.8], [-4.53, 0.13, 24.71], [-5.0, 0.15, 26.66], [-2.77, 0.11, 6.58], [-2.77, 0.28, 8.24], [-2.77, 2.02, 8.45], [-0.93, 3.89, 8.78], [-2.77, 0.0, 10.61], [-0.93, 1.88, 10.91], [-0.92, 3.61, 11.14], [-0.92, 3.77, 12.81], [-2.77, 1.82, 13.4], [-2.77, 1.65, 15.07], [-2.77, 3.82, 15.29], [-0.92, 1.95, 15.6], [-2.77, 1.95, 17.42], [-0.92, 0.08, 17.73], [-0.92, 2.25, 17.95], [-0.92, 2.08, 19.61], [-2.77, 0.13, 20.21], [-2.74, 0.3, 21.87], [-2.76, 2.09, 22.08], [-0.9, 0.14, 22.55], [-2.74, 4.03, 24.13], [-1.01, 2.06, 24.96], [-1.04, 4.01, 24.88], [-0.64, 4.01, 26.86], [-10.14, 0.11, 6.58], [-10.14, 0.28, 8.24], [-10.14, 2.02, 8.45], [-8.3, 3.89, 8.78], [-10.14, 0.0, 10.61], [-8.3, 1.88, 10.91], [-8.3, 3.61, 11.14], [-8.3, 3.77, 12.81], [-10.14, 1.82, 13.4], [-10.14, 1.65, 15.07], [-10.14, 3.82, 15.29], [-8.3, 1.95, 15.6], [-10.14, 1.95, 17.42], [-8.3, 0.08, 17.73], [-8.3, 2.25, 17.95], [-8.3, 2.08, 19.61], [-10.14, 0.13, 20.21], [-10.17, 0.05, 21.86], [-10.13, 2.1, 22.14], [-8.31, 0.14, 22.58], [-10.24, 4.02, 24.67], [-8.34, 2.08, 24.71], [-8.33, 0.13, 24.57], [-8.29, 0.19, 26.69], [-7.18, 1.19, 38.28], [-3.75, 0.89, 38.12], [-4.49, 3.08, 36.15], [-7.38, 3.21, 36.14], [-6.94, 1.28, 34.03], [-3.92, 1.23, 34.02], [-4.32, 3.47, 31.97], [-7.55, 3.25, 31.88], [-6.88, 1.48, 29.91], [-3.74, 1.86, 29.94], [-6.41, 2.1, 26.46], [-8.54, 3.68, 28.79], [-1.65, 3.14, 38.28], [-9.28, 2.84, 38.12], [-10.02, 1.13, 36.15], [-1.85, 1.26, 36.14], [-1.41, 3.23, 34.03], [-9.45, 3.18, 34.02], [-10.1, 0.72, 31.85], [-1.67, 1.83, 31.71], [-1.53, 3.93, 29.06], [-10.49, 2.23, 29.8], [-10.14, 2.03, 26.66], [-4.48, 3.83, 28.59]], "largest_force_eV_per_A": 0.063}, "notes_on_the_results": {"warnings": ["The Fermi level has reached r²SCAN's own conduction band, whose carriers hold it back, so the barriers are less sure. The edges are read just behind the relaxed atoms.", "The joined cell has rearranged, moving an atom of Rh in LaRh by 3.7 Å, and another search could end elsewhere.", "Alone, the slab of LaRh has rearranged, moving an atom of Rh by 2.7 Å. Its bare levels are that slab's, and the work is measured against it.", "In the joined cell, through much of the slab of LaRh, some distances between neighbours have changed by about 0.6 Å beyond any strain, so it may no longer have the structure that is named."]}, "run_times": ["structure search with the learned potential PET-MAD and D3 (96 atoms): 456 s on 16 vCPUs (AMD EPYC).", "r²SCAN+rVV10 potentials and edges of a bulk crystal in our DFT code (16 atoms): 6 s on 16 vCPUs (AMD EPYC).", "HSE06 band edges of a bulk crystal in our DFT code (16 atoms): 13 s on 16 vCPUs (Intel Xeon).", "r²SCAN+rVV10 relaxation of a slab in our DFT code, 4 runs (24 to 96 atoms): 59 to 671 s each on 16 vCPUs (AMD EPYC).", "r²SCAN+rVV10 single point of a slab in our DFT code, 3 runs (24 to 96 atoms): 37 to 196 s each on 16 vCPUs (AMD EPYC)."]}